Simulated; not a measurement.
{"series": "Adsorption of the hydrides of Ge, As, Se and Br on fluorinated α-Al₂O₃(0001), with 15.3 bridging F per nm²", "what_changes": "the element", "about": "These values are gathered from the members' own records, and the series may have further members that aren't given here. A pair of members is compared in the methods that have both. The methods disagree on it if two put it in opposite orders, each by more than any stated margin, and it's otherwise too close to tell if one is within that margin. Signs are counted likewise. A percentage is null where the mean size is within the margin. Agreement between methods doesn't show that they're right.", "quantities": [{"quantity": "adsorption energy, in eV", "methods_and_checks": ["Plane-wave PAW DFT, with one adsorbate in a periodic slab's cell. A learned potential proposed the poses, r²SCAN+rVV10 relaxed the best, and the other functionals took its lowest structure, which they relaxed again on metals and left as it was elsewhere, so another form may be lower in them. Each value is for the lowest structure found in which the adsorbate stays whole, counted from the clean slab and the free adsorbate, and is negative for binding. A member that reacted in every start, or in effect in its lowest structure, is missing. Reactions weren't searched for and no barrier was calculated, so a member with no remark on a lower product may be only metastable too. Members can also differ in their cell, as each one's coverage shows, and unlike surfaces in their slab's thickness and in how fully they're ended."], "members": [{"member": "GeH4", "note": "0.7 per nm²; no bond to the surface; its class is unchecked against measurements", "r²SCAN+rVV10": -0.16, "rev-vdW-DF2": -0.15, "RPBE-D3": -0.19, "HSE06-D3": -0.24, "ωB97M-V": -0.18}, {"member": "AsH3", "note": "0.7 per nm²; no bond to the surface; its class is unchecked against measurements", "r²SCAN+rVV10": -0.16, "rev-vdW-DF2": -0.14, "RPBE-D3": -0.19, "HSE06-D3": -0.24, "ωB97M-V": -0.17}, {"member": "H2Se", "note": "0.7 per nm²; no bond to the surface; its class is unchecked against measurements", "r²SCAN+rVV10": -0.15, "rev-vdW-DF2": -0.13, "RPBE-D3": -0.17, "HSE06-D3": -0.22, "ωB97M-V": -0.16}, {"member": "HBr", "note": "0.7 per nm²; no bond to the surface; its class is unchecked against measurements", "r²SCAN+rVV10": -0.16, "rev-vdW-DF2": -0.13, "RPBE-D3": -0.17, "HSE06-D3": -0.21, "ωB97M-V": -0.16}], "agreement": {"margin": 0.05, "all methods": {"on_each_member's_sign": {"agree": 4, "disagree": 0}, "on_each_pair's_order": {"agree": 0, "disagree": 0, "too_close_to_tell": 6}}, "rev-vdW-DF2 against r²SCAN+rVV10": {"on_each_member's_sign": {"agree": 4, "disagree": 0}, "on_each_pair's_order": {"agree": 0, "disagree": 0, "too_close_to_tell": 6}, "mean_difference": 0.02, "mean_absolute_difference_as_percent_of_the_mean_size": 12.7, "mean_absolute_difference_in_changes_between_members_as_percent_of_their_mean_size": null}, "RPBE-D3 against r²SCAN+rVV10": {"on_each_member's_sign": {"agree": 4, "disagree": 0}, "on_each_pair's_order": {"agree": 0, "disagree": 0, "too_close_to_tell": 6}, "mean_difference": -0.0225, "mean_absolute_difference_as_percent_of_the_mean_size": 14.3, "mean_absolute_difference_in_changes_between_members_as_percent_of_their_mean_size": null}, "HSE06-D3 against r²SCAN+rVV10": {"on_each_member's_sign": {"agree": 4, "disagree": 0}, "on_each_pair's_order": {"agree": 0, "disagree": 0, "too_close_to_tell": 6}, "mean_difference": -0.07, "mean_absolute_difference_as_percent_of_the_mean_size": 44.4, "mean_absolute_difference_in_changes_between_members_as_percent_of_their_mean_size": null}, "ωB97M-V against r²SCAN+rVV10": {"on_each_member's_sign": {"agree": 4, "disagree": 0}, "on_each_pair's_order": {"agree": 0, "disagree": 0, "too_close_to_tell": 6}, "mean_difference": -0.01, "mean_absolute_difference_as_percent_of_the_mean_size": 6.3, "mean_absolute_difference_in_changes_between_members_as_percent_of_their_mean_size": null}}}]}